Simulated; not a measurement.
{"material": "R-3c LaAlO₃(01-12) on Pbca ZnAs(100)", "family": "junctions of semiconductors and insulators", "design": {"substrate": "ZnAs", "film": "LaAlO3", "fit": 1}, "method": "One abrupt interface between two stoichiometric slabs in vacuum, at 0 K, with the film strained to the substrate. Indices are on the axes of each space group's standard setting. Each crystal was relaxed beforehand in r²SCAN+rVV10 in VASP. The learned potential PET-MAD ranked its faces and endings, and with D3 chose the arrangement, and but for magnetic metals and some other magnets set the film's thinning and inner displacements and each slab's far face, which DFT holds as they are. r²SCAN+rVV10 in our DFT code (PAW, 480 eV, dipole correction) relaxed up to 6 Å on each side of the interface, and the same atoms of each slab alone, for up to three pairs of endings. The values are those of the pair with the highest work of separation less the cost of its two cuts, which is the potential's less what the bare slabs gain in DFT. Band edges are those of the unstrained bulk crystals in HSE06, plus any spin–orbit shift, lined up by the atoms' potentials in each slab's middle, and followed to the interface along any field there. The spin–orbit shifts of ZnAs and LaAlO₃ are from r²SCAN in VASP. For LaAlO₃, VASP's first run ended with a residual of over 0.02 in its density, so the shifts are a second's, which left the kinetic energy's density unmixed.", "check_against_measurements": {"summary": "The valence offsets were compared with published measurements on 103 pairs, whatever face was measured, and the conduction offsets on 40, many of them derived from measured gaps. They were 0.91 and 0.93 eV off (root mean square). Half of the valence offsets were within 0.38 eV, but 19 missed by over 1 eV, and the worst by 3.9 eV. Sorted afterwards, those with a face that is said to be made neutral by a partly filled plane, or with a warning of a field, did no better than predicting no change, and those with a gap of over 6 eV were about 1.2 eV off. The work and the dipole are unchecked. About a fifth of the library was added after this comparison: most of its magnets, ordered alloys and semimetals, every crystal of over 24 atoms, and those with Pr, Nd or a noble gas.", "properties": {"valence offset": {"bar": "missed, with a mean error in a change of 0.92 eV, against a bar of 0.35 and 1.76 for predicting no change", "least_change_taken_as_resolved": "0.95 eV"}, "conduction offset": {"bar": "missed, with a mean error in a change of 0.70 eV, against a bar of 0.35 and 1.42 for predicting no change", "least_change_taken_as_resolved": "0.95 eV"}}}, "warnings": ["Nothing tests how far the two crystals would react in time, or whether this interface could be grown. Other faces, endings or oxygen contents can give very different values."], "caution": "Some of these results are doubtful; see the notes after them.", "substrate": {"formula": "ZnAs", "space_group": "Pbca", "lattice_lengths_A": [5.661, 7.215, 7.531], "face": "(100)", "cells_in_the_ending": 1, "outer_planes_before_relaxing": "As₂, Zn₂ at 0.6 Å, Zn₂ at 1.0 Å, As₂ at 1.6 Å", "on_the_relaxed_bare_face": "each element's outermost atom lies at a depth of 0.0 Å for As and 1.1 Å for Zn", "hse06_gap_eV": 0.91, "r2scan_rvv10_gap_without_spin_orbit_coupling_eV": 0.78, "spin_orbit_coupling_included": true, "bare_ionisation_energy_eV": 5.19, "bare_electron_affinity_eV": 4.28}, "film": {"formula": "LaAlO3", "space_group": "R-3c", "lattice_lengths_A": [5.35, 5.35, 13.066], "face": "(01-12)", "cells_in_the_ending": 1, "outer_planes_before_relaxing": "LaO, Al₂O₄ at 1.9 Å (the cut goes through a plane of La₂O₂, and leaves it partly filled, with LaO)", "on_the_relaxed_bare_face": "each element's outermost atom lies at a depth of 0.0 Å for O, 0.3 Å for La and 1.8 Å for Al", "note": "The lattice lengths are the unstrained crystal's, and the bare levels the strained film's.", "hse06_gap_eV": 5.29, "r2scan_rvv10_gap_without_spin_orbit_coupling_eV": 4.34, "spin_orbit_coupling_included": true, "bare_ionisation_energy_eV": 5.23, "bare_electron_affinity_eV": -0.06}, "fit": "2 cells of LaAlO₃(01-12) on 1 of ZnAs(100), with [20-2-1] along [010], in 54.3 Å² and 164 atoms; the film is strained by −0.4% and −4.5% in the plane and +2.1% along its normal", "values": {"valence_offset_eV": null, "conduction_offset_eV": null, "work_of_separation_J_per_m2": null, "shortest_distance_across_A": 1.92, "interface_dipole_eV": null, "alignment": null}, "standard_errors": {}, "definitions": {"valence_offset_eV": "The film's valence edge less the substrate's.", "conduction_offset_eV": "The film's conduction edge less the substrate's.", "work_of_separation_J_per_m2": "The energy to part the interface into two relaxed slabs, with the film still strained.", "shortest_distance_across_A": "The shortest distance between an atom of the substrate and one of the film.", "interface_dipole_eV": "How far joining raises the film's levels against the substrate's, from where a common vacuum level puts them."}, "search": ["ZnAs ends, before relaxing and in one cell of its face, in As₂, Zn₂ at 0.6 Å, Zn₂ at 1.0 Å, As₂ at 1.6 Å", "LaAlO₃ ends, before relaxing and in one cell of its face, in LaO, Al₂O₄ at 1.9 Å (the cut goes through a plane of La₂O₂, and leaves it partly filled, with LaO)"], "other_endings": [], "bonding": "shortest distance across 1.92 Å (O–Zn, the film's atom first); contacts within 1.17 times their covalent radii and 0.7 Å of both atoms' shortest: O–Zn 5.5 per nm² at 1.92–2.02 Å, La–As 9.2 per nm² at 2.91–3.45 Å, La–Zn 1.8 per nm² at 3.18 Å", "structure": {"cell_A": [[7.215, 0.0, 0.0], [0.0, 7.531, 0.0], [0.0, 0.0, 56.0]], "symbols": "As As Zn Zn Zn Zn As As As As Zn Zn Zn Zn As As As As Zn Zn Zn Zn As As As As Zn Zn Zn Zn As As As As Zn Zn Zn Zn As As As As Zn Zn Zn Zn As As As As Zn Zn Zn Zn As As As As Zn Zn Zn Zn As As La O O O Al Al O O La La O O O O Al Al O O La La O O O O Al Al O O La La O O O O Al Al O O La La O O O O Al Al O O La O La O O O Al Al O O La La O O O O Al Al O O La La O O O O Al Al O O La La O O O O Al Al O O La La O O O O Al Al O O La O", "substrate_atoms": 64, "positions_from_the_learned_potential_A": [[4.18, 4.56, 6.95], [6.65, 0.8, 6.95], [0.92, 2.31, 8.05], [2.69, 6.08, 8.04], [6.12, 4.93, 8.35], [4.72, 1.16, 8.36], [3.15, 3.08, 8.63], [0.46, 6.85, 8.63], [4.13, 6.82, 10.01], [6.7, 3.06, 10.01], [0.83, 0.99, 10.64], [2.78, 4.75, 10.63], [6.38, 6.52, 10.96], [4.44, 2.76, 10.97], [3.08, 0.78, 11.6], [0.54, 4.55, 11.6], [4.14, 4.53, 12.84], [6.68, 0.76, 12.84], [0.84, 2.76, 13.4], [2.77, 6.53, 13.4], [6.38, 4.77, 13.84], [4.44, 1.0, 13.84], [3.07, 3.0, 14.39], [0.53, 6.77, 14.39], [4.14, 6.77, 15.67], [6.68, 3.0, 15.67], [0.84, 1.0, 16.23], [2.77, 4.77, 16.23], [6.38, 6.53, 16.67], [4.44, 2.76, 16.67], [3.07, 0.76, 17.22], [0.53, 4.53, 17.22], [4.14, 4.53, 18.5], [6.68, 0.76, 18.5], [0.84, 2.76, 19.06], [2.77, 6.53, 19.06], [6.38, 4.77, 19.5], [4.44, 1.0, 19.5], [3.07, 3.0, 20.05], [0.53, 6.77, 20.05], [4.14, 6.77, 21.33], [6.68, 3.0, 21.33], [0.84, 1.0, 21.89], [2.77, 4.77, 21.89], [6.38, 6.53, 22.33], [4.44, 2.76, 22.33], [3.07, 0.76, 22.88], [0.53, 4.53, 22.88], [4.14, 4.6, 24.17], [6.77, 0.7, 24.17], [0.82, 2.76, 24.63], [2.71, 6.46, 24.94], [6.39, 4.85, 25.13], [4.45, 0.87, 24.87], [2.99, 3.11, 25.66], [0.5, 6.78, 25.87], [4.16, 6.94, 27.15], [6.74, 2.91, 26.87], [0.79, 0.99, 27.81], [2.71, 3.72, 28.11], [6.24, 6.47, 28.37], [4.59, 1.94, 27.02], [3.08, 1.05, 28.68], [0.23, 4.33, 28.63], [5.39, 2.52, 48.77], [3.93, 4.07, 49.05], [1.85, 4.37, 47.27], [0.06, 2.43, 47.12], [3.68, 4.3, 47.23], [0.12, 4.25, 46.87], [5.54, 4.2, 46.98], [0.1, 6.11, 46.99], [5.52, 6.13, 45.2], [5.51, 2.4, 45.11], [0.21, 4.21, 45.08], [7.2, 0.55, 45.18], [5.5, 4.36, 43.32], [0.19, 6.15, 43.26], [0.09, 4.26, 43.21], [3.7, 4.26, 43.21], [1.9, 4.16, 43.1], [0.0, 2.38, 43.16], [5.51, 2.36, 41.28], [5.5, 6.15, 41.29], [3.8, 4.22, 41.28], [7.21, 4.3, 41.28], [1.89, 4.35, 39.47], [0.18, 2.37, 39.4], [3.69, 4.26, 39.36], [0.09, 4.26, 39.35], [5.5, 4.16, 39.24], [7.21, 6.14, 39.31], [5.5, 6.12, 37.42], [5.49, 2.38, 37.43], [0.18, 4.21, 37.43], [7.2, 0.53, 37.43], [5.49, 4.35, 35.61], [0.18, 6.13, 35.55], [0.08, 4.24, 35.52], [3.69, 4.25, 35.5], [1.89, 4.14, 35.41], [7.21, 2.36, 35.49], [5.49, 2.36, 33.62], [5.49, 6.14, 33.52], [3.76, 4.25, 33.58], [0.01, 4.26, 33.62], [1.88, 4.32, 31.75], [0.07, 2.37, 31.67], [0.07, 0.45, 31.57], [0.08, 4.25, 31.78], [5.52, 4.18, 31.61], [0.11, 6.1, 31.65], [2.02, 6.13, 30.0], [3.65, 4.27, 29.68], [1.78, 6.29, 48.77], [0.32, 0.3, 49.05], [5.45, 0.6, 47.27], [3.67, 6.19, 47.12], [0.07, 0.54, 47.23], [3.73, 0.49, 46.87], [1.93, 0.43, 46.98], [3.71, 2.35, 46.99], [1.91, 2.36, 45.2], [1.9, 6.17, 45.11], [3.82, 0.44, 45.08], [3.59, 4.31, 45.18], [1.9, 0.6, 43.32], [3.8, 2.38, 43.26], [3.7, 0.5, 43.21], [0.09, 0.5, 43.21], [5.51, 0.4, 43.1], [3.61, 6.15, 43.16], [1.9, 6.13, 41.28], [1.89, 2.39, 41.29], [0.19, 0.45, 41.28], [3.6, 0.54, 41.28], [5.5, 0.59, 39.47], [3.79, 6.14, 39.4], [0.09, 0.49, 39.36], [3.69, 0.49, 39.35], [1.89, 0.39, 39.24], [3.6, 2.37, 39.31], [1.89, 2.36, 37.42], [1.89, 6.15, 37.43], [3.79, 0.44, 37.43], [3.59, 4.29, 37.43], [1.88, 0.58, 35.61], [3.78, 2.37, 35.55], [3.69, 0.48, 35.52], [0.08, 0.49, 35.5], [5.49, 0.38, 35.42], [3.6, 6.13, 35.5], [1.88, 6.12, 33.62], [1.87, 2.38, 33.52], [0.14, 0.46, 33.56], [3.61, 0.5, 33.63], [5.46, 0.55, 31.67], [3.68, 6.17, 31.72], [3.7, 4.24, 31.61], [3.67, 0.51, 31.82], [1.9, 0.43, 31.57], [3.71, 2.35, 31.73], [5.48, 2.42, 29.99], [7.1, 0.36, 29.5]], "relaxed_positions_A": [[4.18, 4.56, 6.95], [6.65, 0.8, 6.95], [0.92, 2.31, 8.05], [2.69, 6.08, 8.04], [6.12, 4.93, 8.35], [4.72, 1.16, 8.36], [3.15, 3.08, 8.63], [0.46, 6.85, 8.63], [4.13, 6.82, 10.01], [6.7, 3.06, 10.01], [0.83, 0.99, 10.64], [2.78, 4.75, 10.63], [6.38, 6.52, 10.96], [4.44, 2.76, 10.97], [3.08, 0.78, 11.6], [0.54, 4.55, 11.6], [4.14, 4.53, 12.84], [6.68, 0.76, 12.84], [0.84, 2.76, 13.4], [2.77, 6.53, 13.4], [6.38, 4.77, 13.84], [4.44, 1.0, 13.84], [3.07, 3.0, 14.39], [0.53, 6.77, 14.39], [4.14, 6.77, 15.67], [6.68, 3.0, 15.67], [0.84, 1.0, 16.23], [2.77, 4.77, 16.23], [6.38, 6.53, 16.67], [4.44, 2.76, 16.67], [3.07, 0.76, 17.22], [0.53, 4.53, 17.22], [4.14, 4.53, 18.5], [6.68, 0.76, 18.5], [0.84, 2.76, 19.06], [2.77, 6.53, 19.06], [6.38, 4.77, 19.5], [4.44, 1.0, 19.5], [3.07, 3.0, 20.05], [0.53, 6.77, 20.05], [4.14, 6.77, 21.33], [6.68, 3.0, 21.33], [0.84, 1.0, 21.89], [2.77, 4.77, 21.89], [6.38, 6.53, 22.33], [4.44, 2.76, 22.33], [3.07, 0.76, 22.88], [0.53, 4.53, 22.88], [4.14, 4.59, 24.16], [6.76, 0.69, 24.16], [0.82, 2.74, 24.63], [2.72, 6.44, 24.97], [6.38, 4.82, 25.15], [4.45, 0.85, 24.89], [2.98, 3.12, 25.66], [0.49, 6.76, 25.87], [4.14, 6.91, 27.14], [6.73, 2.89, 26.85], [0.76, 0.96, 27.81], [2.72, 3.72, 28.13], [6.21, 6.47, 28.44], [4.57, 1.95, 27.03], [3.06, 1.04, 28.67], [0.24, 4.33, 28.58], [5.39, 2.53, 48.84], [3.93, 4.08, 49.12], [1.85, 4.37, 47.34], [0.07, 2.43, 47.19], [3.68, 4.31, 47.29], [0.12, 4.26, 46.94], [5.54, 4.2, 47.05], [0.11, 6.12, 47.06], [5.52, 6.13, 45.27], [5.51, 2.41, 45.18], [0.21, 4.21, 45.15], [7.2, 0.56, 45.25], [5.51, 4.37, 43.39], [0.19, 6.15, 43.33], [0.1, 4.27, 43.28], [3.7, 4.27, 43.28], [1.9, 4.17, 43.17], [0.0, 2.39, 43.23], [5.51, 2.37, 41.35], [5.5, 6.16, 41.36], [3.8, 4.22, 41.35], [7.21, 4.31, 41.35], [1.89, 4.36, 39.53], [0.19, 2.38, 39.47], [3.7, 4.26, 39.42], [0.09, 4.26, 39.42], [5.5, 4.16, 39.31], [7.21, 6.14, 39.38], [5.5, 6.13, 37.49], [5.5, 2.39, 37.5], [0.18, 4.22, 37.49], [7.2, 0.54, 37.49], [5.49, 4.35, 35.68], [0.18, 6.14, 35.61], [0.09, 4.25, 35.58], [3.69, 4.26, 35.56], [1.89, 4.14, 35.45], [7.2, 2.37, 35.54], [5.49, 2.36, 33.68], [5.49, 6.14, 33.57], [3.78, 4.25, 33.62], [-0.0, 4.27, 33.67], [1.88, 4.32, 31.8], [0.08, 2.38, 31.71], [0.07, 0.46, 31.62], [0.08, 4.25, 31.83], [5.52, 4.18, 31.64], [0.11, 6.11, 31.68], [2.0, 6.12, 30.06], [3.65, 4.28, 29.71], [1.78, 6.3, 48.84], [0.33, 0.31, 49.12], [5.46, 0.61, 47.34], [3.67, 6.2, 47.19], [0.07, 0.54, 47.29], [3.73, 0.5, 46.94], [1.94, 0.44, 47.05], [3.71, 2.35, 47.06], [1.92, 2.37, 45.27], [1.91, 6.17, 45.18], [3.82, 0.45, 45.15], [3.59, 4.32, 45.25], [1.9, 0.6, 43.39], [3.8, 2.39, 43.33], [3.7, 0.5, 43.28], [0.1, 0.5, 43.28], [5.51, 0.4, 43.17], [3.61, 6.15, 43.23], [1.9, 6.14, 41.35], [1.9, 2.4, 41.36], [0.19, 0.46, 41.35], [3.6, 0.54, 41.35], [5.5, 0.6, 39.53], [3.79, 6.15, 39.47], [0.09, 0.5, 39.42], [3.7, 0.5, 39.42], [1.89, 0.4, 39.31], [3.6, 2.38, 39.38], [1.89, 2.36, 37.49], [1.89, 6.15, 37.5], [3.79, 0.45, 37.49], [3.6, 4.3, 37.49], [1.89, 0.59, 35.68], [3.79, 2.37, 35.61], [3.69, 0.49, 35.59], [0.08, 0.49, 35.56], [5.49, 0.37, 35.45], [3.59, 6.14, 35.54], [1.88, 6.12, 33.68], [1.87, 2.38, 33.57], [0.16, 0.46, 33.61], [3.6, 0.51, 33.68], [5.47, 0.56, 31.73], [3.69, 6.17, 31.75], [3.7, 4.24, 31.64], [3.67, 0.51, 31.86], [1.9, 0.42, 31.6], [3.71, 2.35, 31.76], [5.49, 2.41, 30.04], [7.07, 0.37, 29.53]], "largest_force_eV_per_A": 0.014}, "notes_on_the_results": {"warnings": ["LaAlO₃'s bare levels, and so the dipole, are those of its partly filled plane, and may be far from a real surface's. So may the line-up, where the crystals hardly bond.", "The joined cell has rearranged, moving an atom of Zn in ZnAs by 1.3 Å, and another search could end elsewhere.", "The comparison with measurements had no search of the whole zone, and took every spin–orbit shift from r²SCAN, so it doesn't test how the edges of ZnAs and LaAlO₃ are found here."], "why_null": "Values of valence_offset_eV, conduction_offset_eV, work_of_separation_J_per_m2, interface_dipole_eV and alignment that aren't known to be sound are left out."}, "run_times": ["structure search with the learned potential PET-MAD and D3 (164 atoms): 458 s on 16 vCPUs (AMD EPYC).", "r²SCAN+rVV10 potentials and edges of a bulk crystal in our DFT code, 2 runs (10 to 16 atoms): 7 to 9 s each on 16 vCPUs (AMD EPYC, Intel Xeon).", "HSE06 band edges of a bulk crystal in our DFT code, 2 runs (10 to 16 atoms): 6 to 13 s each on 16 vCPUs (AMD EPYC).", "r²SCAN+rVV10 relaxation of a slab in our DFT code, 3 runs (64 to 164 atoms): 59 to 380 s each on 16 vCPUs (AMD EPYC, Intel Xeon).", "r²SCAN+rVV10 single point of a slab in our DFT code, 3 runs (64 to 164 atoms): 71 to 387 s each on 16 vCPUs (AMD EPYC, Intel Xeon).", "HSE06 band edges of ZnAs, at listed points and over the zone, in our DFT code (16 atoms): 15 s on 16 vCPUs (AMD EPYC).", "HSE06 band edges of LaAlO₃, at listed points and over the zone, in our DFT code (10 atoms): 15 s on 16 vCPUs (AMD EPYC)."]}